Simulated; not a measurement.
{"formula": "K5CuPoO2", "space_group": "P4/mmm", "property": "orbital make-up of the electronic states", "method": {"name": "r²SCAN+rVV10, with Löwdin's projections of the states", "program": "our DFT code", "known_error": "In our tests on 61 crystals, our DFT code and VASP agreed within 0.05 eV on a centre and 1 point on a share nine times in ten, but another choice of orbitals often changes a share by 10 to 60% of itself, and typically moves a centre by 0.1 eV, or by 0.3 for an early metal's d and 0.7 for a metal's p."}, "notes": ["Our DFT code projects the states on free atoms' orbitals, made orthogonal by Löwdin's method, and our own script averages over energy, so counts and shares are approximate.", "A shell's centre is the mean energy of the middle 80% of its filled states, over all its element's atoms, and its marks are the means around their 10% and 90% points. Its count includes its share of the bonds, so a formally empty shell has one too.", "What a shell has below the lowest energy that is counted, as in the 2s bands of N, O and F, is left out, so its count can be short.", "Energies are from the valence-band top, and states are counted down to −12 eV, or −17 for K 3p. A shell may have gaps between its marks, so its centre is a mean and needn't be a level. Weight in a distant band can pull a mark far out, and the centre too.", "The shares of the highest filled and the lowest empty state are means over any states that are degenerate with them. Those within 0.3 eV can differ, since a flatter band nearby can outweigh that state.", "These states are calculated without spin–orbit coupling, which would split Po 6p.", "The remaining notes are on the crystal's structure and ground state.", "Nearly all the compounds of Po from which the hull is built are copies of like elements' compounds, so a missing competing phase is likelier than usual.", "r²SCAN+rVV10 puts Cu's and Ag's filled d levels too high, so such a compound's gap is typically 0.6 to 1.1 eV too narrow, and can close."], "caution": "Some of these results are doubtful; see the notes after them.", "values": {"filled_shells": {"K 3p": {"electrons_per_atom": 6.0, "centre_eV": -14.18, "lower_mark_eV": -14.4, "upper_mark_eV": -13.9}, "Cu 3d": {"electrons_per_atom": 9.5, "centre_eV": -1.91, "lower_mark_eV": -3.5, "upper_mark_eV": -0.2}, "Po 6p": {"electrons_per_atom": 5.3, "centre_eV": -1.37, "lower_mark_eV": -1.7, "upper_mark_eV": -1.1}, "O 2p": {"electrons_per_atom": 5.3, "centre_eV": -2.17, "lower_mark_eV": -3.9, "upper_mark_eV": -0.2}}, "shares_within_0.3_eV_of_the_valence_band_top_percent": {"O 2p": 52, "Cu 3d": 43, "Po 6p": 1, "the rest": 4}, "shares_within_0.3_eV_of_the_conduction_band_bottom_percent": {"O 2p": 9, "Cu 3d": 5, "Po 6p": 3, "the rest": 83}, "shares_of_the_highest_filled_state_percent": {"O 2p": 57, "Cu 3d": 39, "Po 6p": 2, "the rest": 3}, "shares_of_the_lowest_empty_state_percent": {"Cu 3d": 16, "O 2p": 7, "the rest": 77}}, "structure": {"cell": {"a": 5.38, "c": 8.927}, "sites": [["K", "1a", 0, 0, 0], ["K", "4i", 0, 0.5, 0.2714], ["Cu", "1b", 0, 0, 0.5], ["Po", "1c", 0.5, 0.5, 0], ["O", "2g", 0, 0, 0.3004]], "relaxed_in": "r²SCAN+rVV10", "starting_structure": "a guess, made by putting other elements into another crystal's structure, with its cell estimated from like compounds, by learned potentials and a fit to DFT's volumes"}, "ground_state": {"method": "r²SCAN+rVV10", "program": "our DFT code", "energy_above_hull_meV_per_atom": 0, "magnetic_order": "none"}, "notes_on_the_results": {"notes": ["The highest energy at which K 3p holds most of the states is −13.77 eV, and the next band begins 1.90 eV above that.", "The rest of the states lies in shells that aren't named, such as most elements' outer s, or in no orbital, as between the atoms. At the conduction-band bottom it is so large that the named shells are a poor description. Most metals' empty p shells aren't projected on, so their neighbours' counts and shares take in part of that weight."]}, "run_times": {"this_property": ["Our DFT code, r²SCAN+rVV10 single point with density of states (9 atoms, 75 k-points, 847-point k-mesh for the density of states): 26 s on 16 vCPUs (Intel Xeon)."]}}